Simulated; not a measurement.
{"material": "R-3c LaAlO₃(11-20) on Ia-3 Y₂O₃(110)", "family": "junctions of semiconductors and insulators", "design": {"substrate": "Y2O3", "film": "LaAlO3", "fit": 1}, "method": "One abrupt interface between two stoichiometric slabs in vacuum, at 0 K, with the film strained to the substrate. Indices are on the axes of each space group's standard setting. Each crystal was relaxed beforehand in r²SCAN+rVV10 in VASP. The learned potential PET-MAD ranked its faces and endings, and with D3 chose the arrangement, and but for magnetic metals and some other magnets set the film's thinning and inner displacements and each slab's far face, which DFT holds as they are. r²SCAN+rVV10 in our DFT code (PAW, 480 eV, dipole correction) relaxed up to 6 Å on each side of the interface, and the same atoms of each slab alone, for up to three pairs of endings. The values are those of the pair with the highest work of separation less the cost of its two cuts, which is the potential's less what the bare slabs gain in DFT. Band edges are those of the unstrained bulk crystals in HSE06, plus any spin–orbit shift from r²SCAN in VASP, lined up by the atoms' potentials in each slab's middle, and followed to the interface along any field there.", "check_against_measurements": {"summary": "The valence offsets were compared with published measurements on 103 pairs, whatever face was measured, and the conduction offsets on 40, many of them derived from measured gaps. They were 0.91 and 0.93 eV off (root mean square). Half of the valence offsets were within 0.38 eV, but 19 missed by over 1 eV, and the worst by 3.9 eV. Sorted afterwards, those with a face that is said to be made neutral by a partly filled plane, or with a warning of a field, did no better than predicting no change, and those with a gap of over 6 eV were about 1.2 eV off. The work and the dipole are unchecked. About a fifth of the library was added after this comparison: most of its magnets, ordered alloys and semimetals, every crystal of over 24 atoms, and those with Pr, Nd or a noble gas.", "properties": {"valence offset": {"bar": "missed, with a mean error in a change of 0.92 eV, against a bar of 0.35 and 1.76 for predicting no change", "least_change_taken_as_resolved": "0.95 eV"}, "conduction offset": {"bar": "missed, with a mean error in a change of 0.70 eV, against a bar of 0.35 and 1.42 for predicting no change", "least_change_taken_as_resolved": "0.95 eV"}}}, "warnings": ["Only those faces of Y₂O₃ that have small cells were tried, so it may have one of lower energy.", "Nothing tests how far the two crystals would react in time, or whether this interface could be grown. Other faces, endings or oxygen contents can give very different values."], "caution": "Some of these results are doubtful; see the notes after them.", "substrate": {"formula": "Y2O3", "space_group": "Ia-3", "lattice_lengths_A": [10.585, 10.585, 10.585], "face": "(110)", "cells_in_the_ending": 1, "outer_planes_before_relaxing": "Y₃O₃, YO₃ at 0.4 Å, YO₃ at 1.9 Å, Y₃O₂ at 2.2 Å", "on_the_relaxed_bare_face": "each element's outermost atom lies at a depth of 0.0 Å for O and 0.1 Å for Y", "hse06_gap_eV": 5.68, "r2scan_rvv10_gap_without_spin_orbit_coupling_eV": 4.61, "spin_orbit_coupling_included": true, "bare_ionisation_energy_eV": 5.92, "bare_electron_affinity_eV": 0.24}, "film": {"formula": "LaAlO3", "space_group": "R-3c", "lattice_lengths_A": [5.35, 5.35, 13.066], "face": "(11-20)", "cells_in_the_ending": 1, "outer_planes_before_relaxing": "O₂, La₂Al₂O at 1.2 Å, O at 1.4 Å, O₄ at 2.6 Å (the cut goes through a plane of O₄, and leaves it partly filled, with O₂)", "on_the_relaxed_bare_face": "each element's outermost atom lies at a depth of 0.0 Å for O, 0.9 Å for La and 1.1 Å for Al", "note": "The lattice lengths are the unstrained crystal's, and the bare levels the strained film's.", "hse06_gap_eV": 5.24, "r2scan_rvv10_gap_without_spin_orbit_coupling_eV": 4.34, "spin_orbit_coupling_included": true, "bare_ionisation_energy_eV": 7.58, "bare_electron_affinity_eV": 2.33}, "fit": "2 cells of LaAlO₃(11-20) on 1 of Y₂O₃(110), with [1-102] along [1-1-1], in 79.2 Å² and 240 atoms; the film is strained by −0.8% and −1.1% in the plane and +0.5% along its normal", "values": {"valence_offset_eV": 0.23, "conduction_offset_eV": -0.21, "work_of_separation_J_per_m2": 1.54, "shortest_distance_across_A": 2.19, "interface_dipole_eV": 1.88, "alignment": "straddling (type I), with the lower conduction edge in LaAlO₃ and the higher valence edge in LaAlO₃"}, "standard_errors": {}, "definitions": {"valence_offset_eV": "The film's valence edge less the substrate's.", "conduction_offset_eV": "The film's conduction edge less the substrate's.", "work_of_separation_J_per_m2": "The energy to part the interface into two relaxed slabs, with the film still strained.", "shortest_distance_across_A": "The shortest distance between an atom of the substrate and one of the film.", "interface_dipole_eV": "How far joining raises the film's levels against the substrate's, from where a common vacuum level puts them."}, "search": ["the learned potential PET-MAD, with D3's dispersion, relaxed 128 placings of 6 pairs of endings, and has a work of separation of 1.72 J/m² for this one", "Y₂O₃ ends, before relaxing and in one cell of its face, in Y₃O₃, YO₃ at 0.4 Å, YO₃ at 1.9 Å, Y₃O₂ at 2.2 Å", "LaAlO₃ ends, before relaxing and in one cell of its face, in O₂, La₂Al₂O at 1.2 Å, O at 1.4 Å, O₄ at 2.6 Å (the cut goes through a plane of O₄, and leaves it partly filled, with O₂)"], "other_endings": ["in the same DFT with Y₂O₃ ending in YO₃, Y₃O₂ at 0.4 Å, O at 0.6 Å, Y₃O₃ at 2.1 Å and LaAlO₃ ending in O₂, La₂Al₂O at 1.4 Å, O at 1.6 Å, O₄ at 2.8 Å (the cut goes through a plane of O₄, and leaves it partly filled, with O₂), which ranks 0.05 J/m² behind: valence offset −0.23 eV, conduction offset −0.67 eV, dipole +1.14 eV and work of separation 1.64 J/m², with a bare ionisation energy of 6.10 eV for Y₂O₃, a bare ionisation energy of 7.47 eV for LaAlO₃ and O–Y nearest across (its joined cell's furthest atom, of La, moved 0.60 Å)", "in the same DFT with LaAlO₃ ending in O₂, La₂Al₂O at 1.4 Å, O at 1.6 Å, O₄ at 2.8 Å (the cut goes through a plane of O₄, and leaves it partly filled, with O₂), which ranks 0.11 J/m² behind: valence offset +0.16 eV, conduction offset −0.28 eV, dipole +1.90 eV and work of separation 1.52 J/m², with a bare ionisation energy of 7.67 eV for LaAlO₃ and O–Y nearest across (its joined cell's furthest atom, of La, moved 0.83 Å)"], "bonding": "shortest distance across 2.19 Å (O–Y, the film's atom first); contacts within 1.17 times their covalent radii and 0.7 Å of both atoms' shortest: O–Y 5.0 per nm² at 2.19–2.31 Å, La–O 7.6 per nm² at 2.53–3.19 Å", "structure": {"cell_A": [[9.167, 0.0, 0.0], [-3.056, 8.643, 0.0], [0.0, 0.0, 50.4]], "symbols": "O Y O O Y Y O O Y O Y O O O Y Y O O O Y O Y O O Y Y O O Y O Y O O O Y Y O O O Y O Y O O Y Y O O Y O Y O O O Y Y O O O Y O Y O O Y Y O O Y O Y O O O Y Y O O O Y O Y O O Y Y O O Y O Y O O O Y Y O O O Y O O O La La Al Al O O O O O O La La Al Al O O O O O O La La Al Al O O O O O O La La Al Al O O O O O O La La Al Al O O O O O O La La Al Al O O O O O O La La Al Al O O O O O O La La Al Al O O O O O O La La Al Al O O O O O O La La Al Al O O O O O O La La Al Al O O O O O O La La Al Al O O O O O O La La Al Al O O O O O O La La Al Al O O O", "substrate_atoms": 100, "positions_from_the_learned_potential_A": [[0.86, 4.26, 6.64], [4.31, 0.22, 6.83], [3.83, 2.34, 6.7], [6.65, 5.92, 6.86], [1.54, 2.23, 7.01], [4.61, 6.53, 7.04], [2.45, 6.98, 6.9], [-0.66, 1.96, 7.21], [-1.24, 4.17, 7.18], [2.27, 0.02, 7.25], [1.72, 5.35, 8.35], [5.25, 7.83, 8.58], [5.25, 0.82, 8.65], [4.04, 5.23, 8.63], [4.41, 3.0, 8.74], [-1.72, 7.27, 8.66], [6.6, 3.38, 8.88], [2.09, 3.11, 8.93], [-0.47, 5.4, 8.88], [7.48, 1.26, 8.99], [-0.73, 8.54, 10.3], [4.38, 6.63, 10.42], [2.06, 6.44, 10.37], [-0.46, 2.31, 10.56], [-1.51, 4.33, 10.64], [4.58, 0.0, 10.65], [6.59, 6.34, 10.7], [4.05, 2.21, 10.87], [1.74, 2.03, 10.87], [6.85, 0.08, 10.96], [-1.33, 7.42, 12.26], [6.58, 3.24, 12.34], [4.05, 5.59, 12.34], [-0.47, 5.26, 12.42], [1.73, 5.68, 12.5], [7.84, 1.36, 12.5], [2.06, 3.47, 12.58], [0.86, 7.84, 12.66], [0.86, 0.81, 12.66], [4.38, 3.38, 12.74], [3.92, 8.64, 14.05], [7.44, 4.46, 14.13], [-2.33, 6.71, 14.13], [3.78, 1.84, 14.29], [4.58, 6.48, 14.37], [1.53, 2.16, 14.37], [-0.73, 2.48, 14.45], [2.33, 6.25, 14.61], [1.73, 8.5, 14.61], [5.25, 4.33, 14.69], [7.84, 0.94, 16.0], [2.19, 3.52, 16.08], [-0.86, 5.12, 16.09], [0.99, 0.85, 16.16], [-1.73, 7.28, 16.24], [4.38, 2.96, 16.24], [0.47, 7.7, 16.32], [5.12, 7.38, 16.4], [5.64, 1.08, 16.41], [1.33, 5.54, 16.49], [5.38, 4.23, 17.79], [1.33, 2.3, 17.87], [8.17, 2.12, 17.88], [2.58, 6.62, 18.03], [4.58, 0.0, 18.11], [-1.53, 4.32, 18.11], [3.53, 2.02, 18.19], [-2.06, 6.52, 18.35], [4.78, 6.34, 18.36], [0.73, 4.41, 18.43], [4.78, 3.1, 19.74], [0.47, 7.55, 19.83], [1.0, 1.25, 19.83], [5.63, 0.93, 19.91], [7.83, 1.35, 19.94], [1.73, 5.67, 19.98], [5.12, 7.78, 20.08], [6.97, 3.53, 20.14], [3.92, 5.12, 20.16], [-1.73, 7.71, 20.19], [0.88, 4.31, 21.54], [4.4, 0.11, 21.64], [3.75, 2.36, 21.59], [6.83, 6.17, 21.78], [1.52, 2.17, 21.87], [4.55, 6.46, 21.92], [2.33, 6.77, 21.93], [8.43, 1.94, 22.02], [-1.32, 4.18, 22.12], [2.2, 0.0, 22.26], [1.76, 5.25, 23.49], [5.21, 7.8, 23.67], [5.31, 0.78, 23.55], [4.08, 5.12, 23.66], [4.37, 2.9, 23.65], [-1.76, 7.18, 23.59], [6.57, 3.41, 23.78], [1.97, 3.03, 23.91], [-0.43, 5.38, 23.87], [7.4, 1.24, 23.74], [0.67, 4.07, 43.76], [2.57, 0.33, 43.76], [6.2, 2.2, 42.85], [-1.43, 4.36, 42.82], [1.62, 2.2, 42.77], [4.81, 3.44, 42.66], [7.6, 0.96, 42.66], [0.09, 0.04, 42.74], [-0.65, 2.3, 41.61], [-2.22, 6.42, 41.62], [5.4, 4.22, 41.15], [0.9, 4.5, 41.15], [1.62, 2.2, 40.13], [0.09, 0.04, 40.04], [6.21, 2.2, 40.01], [0.09, 3.28, 40.04], [6.2, 5.45, 40.04], [-1.44, 4.36, 39.96], [3.92, 2.33, 38.81], [-0.68, 2.08, 38.81], [0.84, 4.23, 38.57], [2.39, 0.18, 38.57], [6.2, 2.2, 37.48], [-1.43, 4.36, 37.36], [1.62, 2.2, 37.35], [4.68, 3.28, 37.35], [7.73, 1.12, 37.35], [0.09, 0.04, 37.23], [-0.7, 2.3, 36.07], [-2.17, 6.43, 36.07], [5.47, 4.27, 35.94], [0.83, 4.46, 35.94], [1.62, 2.2, 34.79], [0.1, 0.04, 34.67], [6.21, 2.2, 34.66], [0.09, 3.28, 34.66], [6.2, 5.44, 34.66], [-1.44, 4.36, 34.54], [3.88, 2.3, 33.38], [-0.64, 2.1, 33.38], [0.89, 4.27, 33.25], [2.36, 0.14, 33.25], [6.2, 2.2, 32.1], [-1.43, 4.36, 31.98], [1.62, 2.2, 31.97], [4.68, 3.28, 31.97], [7.73, 1.12, 31.97], [0.09, 0.04, 31.85], [-0.65, 2.34, 30.78], [-2.22, 6.37, 30.81], [5.41, 4.22, 30.48], [0.88, 4.49, 30.49], [1.62, 2.23, 29.39], [0.09, 0.04, 29.38], [6.23, 2.22, 29.35], [0.07, 3.28, 29.24], [6.21, 5.44, 29.22], [-1.44, 4.36, 29.25], [4.01, 2.43, 28.27], [8.43, 2.0, 28.23], [0.71, 4.14, 27.53], [2.5, 0.26, 27.65], [6.23, 2.15, 26.7], [-1.47, 4.3, 25.99], [1.62, 2.24, 26.26], [4.63, 3.21, 26.83], [7.85, 1.14, 26.82], [3.15, 4.38, 26.56], [-0.65, 2.12, 25.42], [6.85, 6.43, 25.58], [3.72, 8.39, 43.76], [5.62, 4.65, 43.76], [0.09, 6.52, 42.85], [4.68, 0.04, 42.82], [4.68, 6.52, 42.77], [-1.3, 7.77, 42.66], [1.49, 5.28, 42.66], [3.15, 4.36, 42.74], [2.4, 6.62, 41.61], [3.89, 2.1, 41.62], [-0.72, 8.55, 41.15], [7.01, 0.18, 41.15], [4.68, 6.52, 40.13], [3.15, 4.36, 40.04], [0.1, 6.52, 40.01], [3.15, 7.6, 40.04], [3.14, 1.13, 40.04], [4.67, 0.04, 39.96], [-2.19, 6.65, 38.81], [2.38, 6.4, 38.81], [3.9, 8.55, 38.57], [5.45, 4.5, 38.57], [0.09, 6.52, 37.48], [4.68, 0.04, 37.36], [4.68, 6.52, 37.35], [-1.43, 7.61, 37.35], [1.62, 5.44, 37.35], [3.15, 4.36, 37.23], [2.35, 6.63, 36.07], [3.94, 2.1, 36.07], [-0.64, 8.59, 35.94], [6.94, 0.14, 35.94], [4.68, 6.52, 34.79], [3.15, 4.36, 34.67], [0.1, 6.52, 34.66], [3.15, 7.61, 34.66], [3.15, 1.12, 34.66], [4.68, 0.04, 34.54], [-2.23, 6.63, 33.38], [2.42, 6.43, 33.38], [3.94, 8.59, 33.25], [5.41, 4.46, 33.25], [0.09, 6.52, 32.1], [4.68, 0.04, 31.98], [4.68, 6.52, 31.97], [-1.43, 7.61, 31.97], [1.62, 5.44, 31.97], [3.15, 4.36, 31.85], [2.38, 6.67, 30.76], [3.9, 2.04, 30.79], [-0.67, 8.56, 30.5], [6.98, 0.16, 30.49], [4.66, 6.49, 29.43], [3.14, 4.39, 29.35], [0.07, 6.51, 29.35], [3.15, 7.57, 29.23], [3.16, 1.15, 29.27], [4.7, 0.06, 29.15], [-2.11, 6.75, 28.32], [2.27, 6.35, 28.18], [3.86, 8.39, 27.54], [5.57, 4.59, 27.52], [0.03, 6.55, 26.74], [4.67, 0.02, 26.5], [4.53, 6.41, 25.8], [-1.56, 7.5, 26.86], [1.62, 5.53, 26.76], [0.18, 0.07, 26.59], [2.18, 6.55, 25.36], [3.9, 2.06, 25.63]], "relaxed_positions_A": [[0.86, 4.26, 6.64], [4.31, 0.22, 6.83], [3.83, 2.34, 6.7], [6.65, 5.92, 6.86], [1.54, 2.23, 7.01], [4.61, 6.53, 7.04], [2.45, 6.98, 6.9], [-0.66, 1.96, 7.21], [-1.24, 4.17, 7.18], [2.27, 0.02, 7.25], [1.72, 5.35, 8.35], [5.25, 7.83, 8.58], [5.25, 0.82, 8.65], [4.04, 5.23, 8.63], [4.41, 3.0, 8.74], [-1.72, 7.27, 8.66], [6.6, 3.38, 8.88], [2.09, 3.11, 8.93], [-0.47, 5.4, 8.88], [7.48, 1.26, 8.99], [-0.73, 8.54, 10.3], [4.38, 6.63, 10.42], [2.06, 6.44, 10.37], [-0.46, 2.31, 10.56], [-1.51, 4.33, 10.64], [4.58, 0.0, 10.65], [6.59, 6.34, 10.7], [4.05, 2.21, 10.87], [1.74, 2.03, 10.87], [6.85, 0.08, 10.96], [-1.33, 7.42, 12.26], [6.58, 3.24, 12.34], [4.05, 5.59, 12.34], [-0.47, 5.26, 12.42], [1.73, 5.68, 12.5], [7.84, 1.36, 12.5], [2.06, 3.47, 12.58], [0.86, 7.84, 12.66], [0.86, 0.81, 12.66], [4.38, 3.38, 12.74], [3.92, 8.64, 14.05], [7.44, 4.46, 14.13], [-2.33, 6.71, 14.13], [3.78, 1.84, 14.29], [4.58, 6.48, 14.37], [1.53, 2.16, 14.37], [-0.73, 2.48, 14.45], [2.33, 6.25, 14.61], [1.73, 8.5, 14.61], [5.25, 4.33, 14.69], [7.84, 0.94, 16.0], [2.19, 3.52, 16.08], [-0.86, 5.12, 16.09], [0.99, 0.85, 16.16], [-1.73, 7.28, 16.24], [4.38, 2.96, 16.24], [0.47, 7.7, 16.32], [5.12, 7.38, 16.4], [5.64, 1.08, 16.41], [1.33, 5.54, 16.49], [5.38, 4.23, 17.79], [1.33, 2.3, 17.87], [8.17, 2.12, 17.88], [2.58, 6.62, 18.03], [4.58, 0.0, 18.11], [-1.53, 4.32, 18.11], [3.53, 2.02, 18.19], [-2.06, 6.52, 18.35], [4.78, 6.34, 18.36], [0.73, 4.41, 18.43], [4.78, 3.1, 19.74], [0.46, 7.56, 19.82], [1.0, 1.25, 19.83], [5.64, 0.93, 19.9], [7.83, 1.35, 19.94], [1.73, 5.67, 19.98], [5.12, 7.78, 20.08], [6.97, 3.53, 20.14], [3.92, 5.13, 20.16], [-1.73, 7.71, 20.2], [0.89, 4.31, 21.53], [4.39, 0.12, 21.63], [3.74, 2.36, 21.58], [6.82, 6.16, 21.77], [1.52, 2.17, 21.88], [4.54, 6.47, 21.92], [2.33, 6.78, 21.92], [8.43, 1.94, 22.02], [-1.32, 4.18, 22.13], [2.19, 0.0, 22.26], [1.77, 5.26, 23.49], [5.21, 7.81, 23.66], [5.32, 0.79, 23.51], [4.08, 5.13, 23.64], [4.36, 2.9, 23.64], [-1.77, 7.17, 23.59], [6.57, 3.42, 23.78], [1.97, 3.03, 23.91], [-0.42, 5.4, 23.86], [7.4, 1.26, 23.75], [0.68, 4.06, 43.78], [2.58, 0.32, 43.78], [6.22, 2.19, 42.87], [-1.42, 4.35, 42.84], [1.64, 2.19, 42.79], [4.82, 3.44, 42.67], [7.61, 0.95, 42.67], [0.11, 0.03, 42.76], [-0.64, 2.29, 41.63], [-2.21, 6.42, 41.63], [5.41, 4.22, 41.17], [0.91, 4.49, 41.17], [1.63, 2.19, 40.15], [0.11, 0.03, 40.05], [6.22, 2.19, 40.03], [0.11, 3.27, 40.06], [6.21, 5.44, 40.06], [-1.42, 4.35, 39.98], [3.93, 2.32, 38.83], [-0.66, 2.07, 38.83], [0.86, 4.22, 38.58], [2.41, 0.17, 38.58], [6.22, 2.19, 37.5], [-1.42, 4.36, 37.38], [1.64, 2.19, 37.36], [4.69, 3.27, 37.37], [7.75, 1.11, 37.37], [0.11, 0.03, 37.24], [-0.69, 2.3, 36.09], [-2.15, 6.42, 36.09], [5.48, 4.26, 35.96], [0.84, 4.46, 35.96], [1.63, 2.19, 34.81], [0.11, 0.03, 34.69], [6.22, 2.19, 34.67], [0.11, 3.27, 34.68], [6.22, 5.44, 34.68], [-1.42, 4.35, 34.55], [3.9, 2.3, 33.4], [-0.63, 2.1, 33.4], [0.9, 4.26, 33.27], [2.37, 0.13, 33.27], [6.22, 2.19, 32.12], [-1.42, 4.36, 32.0], [1.64, 2.19, 31.98], [4.69, 3.27, 31.99], [7.75, 1.11, 31.99], [0.11, 0.03, 31.86], [-0.64, 2.33, 30.78], [-2.21, 6.36, 30.81], [5.43, 4.21, 30.48], [0.89, 4.48, 30.49], [1.64, 2.22, 29.38], [0.11, 0.03, 29.38], [6.24, 2.21, 29.35], [0.08, 3.27, 29.25], [6.22, 5.44, 29.23], [-1.43, 4.35, 29.22], [4.02, 2.41, 28.26], [8.45, 1.99, 28.22], [0.73, 4.14, 27.53], [2.5, 0.25, 27.67], [6.24, 2.13, 26.69], [-1.45, 4.3, 26.05], [1.64, 2.23, 26.29], [4.63, 3.19, 26.82], [7.88, 1.14, 26.81], [3.16, 4.37, 26.54], [-0.64, 2.14, 25.43], [6.87, 6.42, 25.58], [3.74, 8.38, 43.78], [5.64, 4.64, 43.78], [0.11, 6.51, 42.87], [4.69, 0.03, 42.84], [4.69, 6.51, 42.79], [-1.29, 7.76, 42.67], [1.5, 5.27, 42.67], [3.16, 4.35, 42.76], [2.42, 6.61, 41.63], [3.91, 2.09, 41.63], [-0.7, 8.54, 41.17], [7.02, 0.17, 41.17], [4.69, 6.52, 40.15], [3.16, 4.35, 40.05], [0.11, 6.52, 40.03], [3.16, 7.59, 40.06], [3.16, 1.12, 40.06], [4.69, 0.03, 39.98], [-2.18, 6.64, 38.83], [2.39, 6.39, 38.83], [3.91, 8.54, 38.58], [5.46, 4.49, 38.58], [0.11, 6.51, 37.5], [4.69, 0.03, 37.38], [4.69, 6.52, 37.36], [-1.42, 7.6, 37.37], [1.63, 5.44, 37.37], [3.16, 4.35, 37.24], [2.37, 6.62, 36.09], [3.96, 2.1, 36.09], [-0.63, 8.58, 35.96], [6.95, 0.13, 35.96], [4.69, 6.51, 34.81], [3.17, 4.36, 34.69], [0.11, 6.52, 34.67], [3.16, 7.6, 34.68], [3.16, 1.11, 34.68], [4.69, 0.03, 34.55], [-2.22, 6.62, 33.4], [2.43, 6.42, 33.4], [3.96, 8.58, 33.27], [5.43, 4.46, 33.27], [0.11, 6.51, 32.12], [4.69, 0.03, 32.0], [4.69, 6.52, 31.98], [-1.42, 7.6, 31.99], [1.63, 5.44, 31.99], [3.16, 4.35, 31.86], [2.39, 6.66, 30.76], [3.92, 2.03, 30.8], [-0.66, 8.55, 30.51], [7.0, 0.16, 30.49], [4.67, 6.48, 29.43], [3.16, 4.38, 29.35], [0.08, 6.5, 29.35], [3.16, 7.56, 29.24], [3.18, 1.14, 29.27], [4.73, 0.05, 29.14], [-2.11, 6.74, 28.31], [2.29, 6.35, 28.17], [3.88, 8.38, 27.53], [5.58, 4.58, 27.51], [0.04, 6.55, 26.73], [4.69, 0.0, 26.53], [4.56, 6.41, 25.83], [-1.55, 7.49, 26.85], [1.64, 5.53, 26.75], [0.2, 0.07, 26.56], [2.2, 6.55, 25.36], [3.91, 2.03, 25.63]], "largest_force_eV_per_A": 0.051}, "notes_on_the_results": {"warnings": ["LaAlO₃'s bare levels, and so the dipole, are those of its partly filled plane, and may be far from a real surface's. So may the line-up, where the crystals hardly bond."]}, "run_times": ["structure search with the learned potential PET-MAD and D3 (240 atoms): 1,623 s on 16 vCPUs (AMD EPYC).", "r²SCAN+rVV10 potentials and edges of a bulk crystal in our DFT code, 2 runs (10 to 40 atoms): 9 s each on 16 vCPUs (AMD EPYC, Intel Xeon).", "HSE06 band edges of a bulk crystal in our DFT code (40 atoms): 12 s on 60 vCPUs (AMD EPYC).", "HSE06 band edges of a bulk crystal in our DFT code (10 atoms): 6 s on 16 vCPUs (AMD EPYC).", "r²SCAN+rVV10 relaxation of a slab in our DFT code, 8 runs (100 to 240 atoms): 53 to 522 s each on 16 vCPUs (AMD EPYC, Intel Xeon).", "r²SCAN+rVV10 single point of a slab in our DFT code, 3 runs (240 atoms): 295 to 650 s each on 60 vCPUs (AMD EPYC, Intel Xeon).", "r²SCAN+rVV10 single point of a slab in our DFT code, 5 runs (100 to 140 atoms): 67 to 142 s each on 16 vCPUs (AMD EPYC)."]}